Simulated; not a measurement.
{"formula": "Zr8Pd3Zn", "space_group": "P4/mmm", "property": "Bader charges", "method": {"name": "r²SCAN, with Bader's analysis of the density", "program": "our DFT code", "known_error": "In our tests on over 100 crystals, our DFT code's and VASP's mean charges of an element differed by 0.01 e in the median, and by about 0.3 e at most, in perchlorates, where our DFT code's match a calculation with all the electrons."}, "notes": ["A Bader charge is not an oxidation state: in a salt it's usually smaller, and in an alloy it also counts how the atoms share the space.", "Our own script averages the atoms' charges, and gives any maximum of the density on a bond between two like atoms of a non-metal or metalloid to those atoms.", "Electrons between the atoms, as in an electride, count as an atom's unless the density has a maximum there."], "caution": "Some of these results are doubtful; see the notes after them.", "structure": {"cell": {"a": 3.325, "c": 21.784}, "sites": [["Zr", "2g", 0, 0, 0.171], ["Zr", "2g", 0, 0, 0.3276], ["Zr", "2h", 0.5, 0.5, 0.0781], ["Zr", "2h", 0.5, 0.5, 0.4215], ["Pd", "1a", 0, 0, 0], ["Pd", "2h", 0.5, 0.5, 0.2492], ["Zn", "1b", 0, 0, 0.5]], "relaxed_in": "r²SCAN", "starting_structure": "a guess, made by putting other elements into another crystal's structure, and relaxing or resizing it with learned potentials"}, "values": {"mean_charges_e": {"Zr": null, "Pd": -1.54, "Zn": -1.15}, "mean_basin_volumes_Å3": {"Zr": 18.0, "Pd": 23.5, "Zn": 21.0}, "electrons_outside_the_atoms_per_formula_unit": null}, "ground_state": {"method": "r²SCAN", "program": "our DFT code", "energy_above_hull_meV_per_atom": 0, "magnetic_order": "none"}, "notes_on_the_results": {"notes": ["The density has maxima away from the nuclei, whose 1.02 electrons per formula unit belong to no atom.", "Some are so faint that a small change of the density could remove them. Zr has +0.85 e with them and about +0.72 without, so its charge is not settled.", "The basins leave out 2% of the cell, where the density is under 0.001 electrons per bohr³ or belongs to no atom."]}, "run_times": {"this_property": ["Our DFT code, r²SCAN single point with Bader charges (12 atoms, 484 k-points): 65 s on 4 vCPUs (AMD EPYC)."]}}